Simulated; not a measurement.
{"property": "local vibrational modes of a defect", "host": "bixbyite In₂O₃", "formula": "In2O3", "defect": "S on a site of O", "symbol": "S_O", "charge": "0", "space_group_of_the_host": "Ia-3", "series": ["Local modes of an atom on a site of O in bixbyite In₂O₃", "Local modes of S_O in bixbyite In₂O₃, by charge", "Local modes of S_O(0) across hosts"], "method": "Every value is calculated by DFT, and not measured, in the plane-wave PAW program VASP 6.6.1, and is in the meta-GGA r²SCAN unless it's under another method's name. The cell has 80 sites, on the lattice of r²SCAN in our DFT code, with one mean-value k-point, a cutoff of 500 eV and the PAW files In_d, O_GW_new and S_GW. Each run began with a rough one in PBEsol. The form and spin that it starts from were the lowest at this charge in HSE06, in a search of many sites, shapes and spins in our DFT code, on an earlier build, in which this charge is stable for some Fermi levels. That leaves out states whose carrier spreads into the host's bands. Such a search misses a lower form in about 4% of cases. r²SCAN relaxed that start, and moved the light atom (S#1) by ±0.02 Å along three axes. The other force constants began as the perfect supercell's in r²SCAN, with guessed springs for new bonds. Those that a local mode needs were then calculated, by further moves along it, until at least 95% of it lay along calculated moves. That analysis is by our own code. To compare methods, the screened hybrid HSE06 and the GGAs PBEsol and RPBE were each set to relax the defect in that cell, and to move it there along the highest of those modes, up to three (only the highest of a degenerate set), allowing for a small change in their shape. All keep that one lattice. Each method's own would change its values. There is no dispersion term, spin–orbit coupling, temperature or zero-point expansion of the lattice.", "lab_check": "For modes of heavier atoms, r²SCAN passed a check against 45 measured lines in semiconductors, with none in an oxide. It found no mode for one. Its harmonic values of the rest were 2.0% off on average and 9% at worst, and its changes between defects in one host were 8% off, with the right sign in 269 of the 270 that were over 3%. HSE06 was about 2% off, and PBEsol and RPBE 3 to 4% too low. Over both H and heavier atoms, 45 isotope shifts were 4.6% off. Most of the measured lines were read in abstracts, reviews and tables, and no mode in a gap of the host's bands was among them.", "known_error": "In 95 defects in oxides, nitrides and other crystals with wide gaps, a cell of about twice this size changed local modes by 0.5% on average and 2.6% at most, but for one that relaxed otherwise. A 2×2×2 k-mesh changed those of about 120 defects by 0.2% on average and 3% at most. Harder PAW files at 950 eV changed 115 defects' modes by 0.5% on average and 7% at most. Moving every atom changed three defects' by at most 0.2%. A mode near a band's edge can count as local in one cell and not in another, and one can be missed if it's weakly localised, above all in a gap, or if it lies mostly on a displaced neighbour. Under 1,000 cm⁻¹ HSE06's values, which come from its forces, are now and then rough. ", "definitions": "A local mode here lies outside the perfect crystal's phonon bands (over 1% above their top, or in a gap and 2.5% clear of them), and has at least 30% of its kinetic energy on the light atoms and their neighbours. The defect's other atoms may have modes of their own, which are given apart, and only where they were calculated and lie over 2% above the bands. The point group is that of the atoms within about 3 Å of the defect, to 0.05 Å. Modes that it makes degenerate are given as one, at their mean, since the cell's shape and its k-points can split them, and can lower the point group too. Wavenumbers are harmonic unless they're called anharmonic, and are for each element's commonest isotope. Whether a mode shows in infrared absorption or Raman scattering isn't calculated. A light atom's force constants and own wavenumbers are with every other atom held, along its three principal axes, and aren't lines of a spectrum. Its quartiles are those of the wavenumbers among which its kinetic energy along that axis is shared once all atoms move. Inside the host's bands these are rough, since they rest mostly on the perfect crystal's force constants, and are no sharp lines. A small v is a vacancy.", "notes": ["The perfect host's force constants were calculated with the PAW file In_d_GW in place of In_d."], "structure_in_r²SCAN": {"shape": "One S lies on a 4-fold site of O, with 4 In at 2.35 to 2.49 Å and 4 O at 2.85 to 3.01 Å.", "point_group": "C1", "atoms_Å": {"S#1": "0.000 0.000 0.000", "In#2": "0.967 -1.063 1.858", "In#3": "0.864 1.749 -1.427", "In#4": "-1.851 -0.655 -1.435", "In#5": "-1.377 1.625 1.284", "O#6": "1.886 -2.126 0.139", "O#7": "-0.516 0.655 -2.796"}, "largest_force_left_eV/Å": 0.006}, "electrons_in_r²SCAN": {"net_spin_μB": 0, "least_gap_within_one_spin_at_the_k_point_eV": 2.24, "energies_of_other_net_spins_above_it_unrelaxed_eV": {"2 μB": 2.38}}, "top_of_the_host's_phonon_bands_in_r²SCAN": "628 cm⁻¹, from the force constants of a perfect cell of 160 sites. Those lack the long-range field of the longest longitudinal optical waves, which may lie higher, or in a gap. Without that field a gap among the optical bands can also close, and a mode in it then isn't listed.", "local_modes": [{"r²SCAN_wavenumber_cm⁻¹": 274, "degeneracy": 1, "lies": "in the gap between the host's phonon bands, from 259 to 290 cm⁻¹, but so near them that the longest longitudinal optical waves, which the cell lacks, may reach it", "motion": "It mainly stretches In#5–S#1.", "shares_of_its_kinetic_energy": {"S#1": 0.25, "In#5": 0.16, "In#2": 0.05}, "moves_for_a_longest_of_1": {"S#1": "0.65 -0.48 -0.59", "In#2": "0.14 -0.16 0.09", "In#3": "0.07 0.04 -0.07", "In#4": "-0.09 -0.04 -0.07", "In#5": "-0.24 0.27 0.22", "O#6": "0.16 -0.14 0.02", "O#7": "0.13 0.09 -0.23"}, "changes_of_bonds_with_those_moves": {"S#1–In#2": 0.18, "S#1–In#3": -0.14, "S#1–In#4": 0.13, "S#1–In#5": 1.4, "S#1–O#6": -0.55, "S#1–O#7": -0.13}, "direction_of_S#1's_move": "7° from a ⟨111⟩ direction", "isotopes_in_r²SCAN": [{"change": "³⁴S in place of ³²S at S#1", "wavenumber_cm⁻¹": 273, "shift_cm⁻¹": -1.8}], "by_method_cm⁻¹": {"r²SCAN": 274, "HSE06": 272, "PBEsol": 266, "RPBE": 273}, "methods'_range_as_%_of_their_mean": 3.0}], "light_atoms_in_r²SCAN": [{"atom": "S#1", "neighbours_Å": {"In#2": 2.349, "In#3": 2.416, "In#4": 2.432, "In#5": 2.487, "O#6": 2.845, "O#7": 2.918}, "principal_axes": [{"axis": "-0.38 0.45 -0.81", "force_constant_eV/Å²": 23.7, "own_wavenumber_cm⁻¹": 449, "quartiles_cm⁻¹": [380, 480, 500]}, {"axis": "0.79 0.61 -0.04", "force_constant_eV/Å²": 11.3, "own_wavenumber_cm⁻¹": 310, "quartiles_cm⁻¹": [280, 300, 350]}, {"axis": "-0.47 0.65 0.59", "force_constant_eV/Å²": 9.33, "own_wavenumber_cm⁻¹": 282, "quartiles_cm⁻¹": [220, 260, 270]}]}], "bonds_by_method_Å": {"mean from S#1 to In#2, In#3 and In#4": {"r²SCAN": 2.399, "HSE06": 2.399, "PBEsol": 2.4, "RPBE": 2.399}}, "host_crystal": {"primitive_cell_Å": ["5.0785 5.0785 5.0785", "5.0785 -5.0785 -5.0785", "-5.0785 5.0785 -5.0785"], "supercell_matrices": {"80 sites": [[1, 0, 1], [0, 1, 1], [-1, -1, 0]]}}, "run_times": ["r²SCAN relaxation, force constants and local modes, in VASP, in the small cell (80 atoms): 2,921 s on 16 vCPUs (AMD EPYC).", "HSE06 relaxation and displacements, in VASP, in the small cell (80 atoms): 1,934 s on 32 vCPUs (AMD EPYC).", "PBEsol relaxation and displacements, in VASP, in the small cell (80 atoms): 269 s on 16 vCPUs (Intel Xeon).", "RPBE relaxation and displacements, in VASP, in the small cell (80 atoms): 517 s on 16 vCPUs (AMD EPYC).", "r²SCAN single point at another spin, in VASP, in the small cell (80 atoms): 194 s on 16 vCPUs (AMD EPYC)."]}